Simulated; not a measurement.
{"series": "incorporation of an adatom, as the crystal changes (dopant: Be; its sublattice: cation sites; face: (110); cover: none)", "what_changes": "the crystal", "about": "These values are gathered from the members' own records, and the series may have further members that aren't given here. A pair of members is compared in the methods that have both. The methods disagree on it if two put it in opposite orders, each by more than any stated margin, and it's otherwise too close to tell if one is within that margin. Signs are counted likewise. A percentage is null where the mean size is within the margin. Agreement between methods doesn't show that they're right.", "quantities": [{"quantity": "the incorporation energy, in eV", "methods_and_checks": ["Plane-wave PAW DFT on slabs in the DFT code, with no zero-point terms. A learned potential proposed the structures, r²SCAN+rVV10 converged them, and any other method is a single point on those. This sort of energy hasn't been checked against measurements. RPBE has no dispersion term, so can put a state that dispersion binds, as it does a large adsorbed molecule, far too high. The methods' agreement is therefore also counted without it."], "members": [{"member": "GaAs", "r²SCAN+rVV10": -1.12, "HSE06-D3(BJ)": -1.19, "rev-vdW-DF2": -1.22, "RPBE": -1.22, "ωB97M-V": -1.09}, {"member": "GaSb", "note": "Its own record lists a doubt.", "r²SCAN+rVV10": -0.84, "HSE06-D3(BJ)": -0.92, "rev-vdW-DF2": -0.96, "RPBE": -0.95}, {"member": "InAs", "r²SCAN+rVV10": -1.83, "HSE06-D3(BJ)": -1.82, "rev-vdW-DF2": -1.92, "RPBE": -1.97, "ωB97M-V": -1.52}], "agreement": {"margin": 0.03, "all methods but RPBE": {"on_each_member's_sign": {"agree": 3, "disagree": 0}, "on_each_pair's_order": {"agree": 3, "disagree": 0}}, "all methods": {"on_each_member's_sign": {"agree": 3, "disagree": 0}, "on_each_pair's_order": {"agree": 3, "disagree": 0}}, "HSE06-D3(BJ) against r²SCAN+rVV10": {"on_each_member's_sign": {"agree": 3, "disagree": 0}, "on_each_pair's_order": {"agree": 3, "disagree": 0}, "mean_difference": -0.0467, "mean_absolute_difference_as_percent_of_the_mean_size": 4.2, "mean_absolute_difference_in_changes_between_members_as_percent_of_their_mean_size": 9.1}, "rev-vdW-DF2 against r²SCAN+rVV10": {"on_each_member's_sign": {"agree": 3, "disagree": 0}, "on_each_pair's_order": {"agree": 3, "disagree": 0}, "mean_difference": -0.103, "mean_absolute_difference_as_percent_of_the_mean_size": 8.2, "mean_absolute_difference_in_changes_between_members_as_percent_of_their_mean_size": 3.0}, "ωB97M-V against r²SCAN+rVV10": {"on_each_member's_sign": {"agree": 2, "disagree": 0}, "on_each_pair's_order": {"agree": 1, "disagree": 0}, "mean_difference": 0.17, "mean_absolute_difference_as_percent_of_the_mean_size": 11.5, "mean_absolute_difference_in_changes_between_members_as_percent_of_their_mean_size": 39.4}, "RPBE against r²SCAN+rVV10": {"on_each_member's_sign": {"agree": 3, "disagree": 0}, "on_each_pair's_order": {"agree": 3, "disagree": 0}, "mean_difference": -0.117, "mean_absolute_difference_as_percent_of_the_mean_size": 9.2, "mean_absolute_difference_in_changes_between_members_as_percent_of_their_mean_size": 4.0}}}]}